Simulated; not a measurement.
{"series": "Adsorption of Mo(CO)6 on the bare nonpolar faces of hexagonal semiconductors", "what_changes": "the compound", "about": "These values are gathered from the members' own records, and the series may have further members that aren't given here. A pair of members is compared in the methods that have both. The methods disagree on it if two put it in opposite orders, each by more than any stated margin, and it's otherwise too close to tell if one is within that margin. Signs are counted likewise. A percentage is null where the mean size is within the margin. Agreement between methods doesn't show that they're right.", "quantities": [{"quantity": "adsorption energy, in eV", "methods_and_checks": ["Plane-wave PAW DFT, with one adsorbate in a periodic slab's cell. A learned potential proposed the poses, r²SCAN+rVV10 relaxed the best, and the other functionals took its lowest structure, which they relaxed again on metals and left as it was elsewhere, so another form may be lower in them. Each value is for the lowest structure found in which the adsorbate stays whole, counted from the clean slab and the free adsorbate, and is negative for binding. A member that reacted in every start, or in effect in its lowest structure, is missing. Reactions weren't searched for and no barrier was calculated, so a member with no remark on a lower product may be only metastable too. Members can also differ in their cell, as each one's coverage shows, and unlike surfaces in their slab's thickness and in how fully they're ended."], "members": [{"member": "bare AlN(10-10)", "note": "1.1 per nm²; C bonded to the surface's N at 1.35 Å, with 1 Al–N bond of the slab opened; its class is unchecked against measurements", "r²SCAN+rVV10": -3.95, "rev-vdW-DF2": -3.44, "RPBE-D3": -2.99, "HSE06-D3": -4.01, "ωB97M-V": -3.4}, {"member": "bare GaN(10-10)", "note": "1.0 per nm²; C bonded to the surface's N at 1.38 Å; its class is unchecked against measurements", "r²SCAN+rVV10": -2.19, "rev-vdW-DF2": -1.77, "RPBE-D3": -1.44, "HSE06-D3": -2.25, "ωB97M-V": -2.15}, {"member": "bare wurtzite ZnO(10-10)", "note": "0.7 per nm²; C bonded to the surface's O at 1.37 Å; its class is unchecked against measurements", "r²SCAN+rVV10": -1.53, "rev-vdW-DF2": -1.09, "RPBE-D3": -0.94, "HSE06-D3": -1.48, "ωB97M-V": -1.43}], "agreement": {"margin": 0.05, "all methods": {"on_each_member's_sign": {"agree": 3, "disagree": 0}, "on_each_pair's_order": {"agree": 3, "disagree": 0}}, "rev-vdW-DF2 against r²SCAN+rVV10": {"on_each_member's_sign": {"agree": 3, "disagree": 0}, "on_each_pair's_order": {"agree": 3, "disagree": 0}, "mean_difference": 0.457, "mean_absolute_difference_as_percent_of_the_mean_size": 17.9, "mean_absolute_difference_in_changes_between_members_as_percent_of_their_mean_size": 3.7}, "RPBE-D3 against r²SCAN+rVV10": {"on_each_member's_sign": {"agree": 3, "disagree": 0}, "on_each_pair's_order": {"agree": 3, "disagree": 0}, "mean_difference": 0.767, "mean_absolute_difference_as_percent_of_the_mean_size": 30.0, "mean_absolute_difference_in_changes_between_members_as_percent_of_their_mean_size": 15.3}, "HSE06-D3 against r²SCAN+rVV10": {"on_each_member's_sign": {"agree": 3, "disagree": 0}, "on_each_pair's_order": {"agree": 3, "disagree": 0}, "mean_difference": -0.0233, "mean_absolute_difference_as_percent_of_the_mean_size": 2.2, "mean_absolute_difference_in_changes_between_members_as_percent_of_their_mean_size": 4.5}, "ωB97M-V against r²SCAN+rVV10": {"on_each_member's_sign": {"agree": 3, "disagree": 0}, "on_each_pair's_order": {"agree": 3, "disagree": 0}, "mean_difference": 0.23, "mean_absolute_difference_as_percent_of_the_mean_size": 9.0, "mean_absolute_difference_in_changes_between_members_as_percent_of_their_mean_size": 21.1}}}]}